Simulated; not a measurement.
{"material": "Pmmn Cu₃Al(100) on P-1 HfZrO₄(101) [baddeleyite (-101)]", "family": "metals on semiconductors and insulators", "design": {"substrate": "HfZrO4", "film": "Cu3Al", "fit": 1}, "method": "One abrupt interface between two stoichiometric slabs in vacuum, at 0 K, with the film strained to the substrate. Indices are on the axes of each space group's standard setting. Each crystal was relaxed beforehand in r²SCAN+rVV10 in VASP. The learned potential PET-MAD ranked its faces and endings, and with D3 chose the arrangement, and but for magnetic metals and some other magnets set the film's thinning and inner displacements and each slab's far face, which DFT holds as they are. r²SCAN+rVV10 in our DFT code (PAW, 480 eV, dipole correction) relaxed up to 6 Å on each side of the interface, and the same atoms of each slab alone, for up to three pairs of endings. The values are those of the pair with the highest work of separation less the cost of its two cuts, which is the potential's less what the bare slabs gain in DFT. Band edges are those of the unstrained bulk crystals in HSE06, plus any spin–orbit shift from r²SCAN in VASP, lined up by the atoms' potentials in each slab's middle, and followed to the interface along any field there.", "check_against_measurements": {"summary": "The barriers were compared with published measurements on 249 pairs, whatever face was measured and with a pair's two barriers related by its measured gap, and were 0.45 eV off for electrons and 0.53 for holes (root mean square), with the largest misses on wide gaps. Their differences between two substrates under one metal beat predicting none, though for electrons only narrowly without the gaps of over 5 eV, but those between two metals on one substrate didn't: they were 0.44 eV off against 0.38, though 70% of those measured at 0.2 eV or more had the right sign. The works were compared with those of 62 pairs, mostly from liquid drops on ceramics or glass and then raised by 28% (the median by which the solid metals' calculated surface energies exceed their liquids' measured surface tensions), and were 0.76 J/m² too high on average, most of all on nitrides, SiC and diamond, and their differences were worse than predicting none (1.04 against 0.54 J/m²). The dipole is unchecked. Where two metals' barriers were calculated to differ by 0.65 eV or more, the measured difference was typically a third of that, so a ranking of metals is the calculation's, and may not hold in real contacts. The 25 electron barriers that were calculated at 0.6 eV or less, with 1.5 eV or more for holes, were 0.5 eV too low on average. About a fifth of the library was added after this comparison: most of its magnets, ordered alloys and semimetals, every crystal of over 24 atoms, and those with Pr, Nd or a noble gas. Eleven electron barriers with those metals, seven of them Cr's, were then 0.77 eV off, or 0.43 without Cr on BN, which was 2.2 eV too low. Three more were stopped unfinished.", "properties": {"electron barrier": {"bar": "missed, with an error in a change of substrate of 0.63 eV, against a bar of 0.40 and 1.31 for predicting no change", "least_change_taken_as_resolved": "0.65 eV"}, "hole barrier": {"bar": "missed, with an error in a change of substrate of 0.80 eV, against a bar of 0.40 and 1.71 for predicting no change", "least_change_taken_as_resolved": "0.8 eV"}}, "failed": {"a barrier's change between two metals on one substrate": "an error of 0.44 eV, against a bar of 0.40 and 0.38 for predicting no change", "work of separation": "an error in a change of 1.04 J/m², against a bar of 0.45 and 0.54 for predicting no change"}}, "known_limit": "Against measurements of liquid metals on crystals with a gap, this method's works of separation did worse than predicting no change. They are those of ideal, clean faces, and can be many times the measured ones, above all on diamond, SiC and nitrides.", "warnings": ["Under this face, HfZrO₄'s ordered cell has planes with unlike shares of Hf and Zr, where a random alloy's are alike. So its bare levels and the values belong to this ordering and ending, and needn't be the alloy's.", "HfZrO₄ is a small ordered cell, which stands for a crystal whose mixed atoms are usually disordered. Its gap and band edges may differ from a random one's by a few tenths of an eV.", "Nothing tests how far the two crystals would react in time, or whether this interface could be grown. Other faces, endings or oxygen contents can give very different values."], "caution": "Some of these results are doubtful; see the notes after them.", "substrate": {"formula": "HfZrO4", "space_group": "P-1", "lattice_lengths_A": [5.118, 5.194, 5.295], "face": "(101)", "cells_in_the_ending": 1, "outer_planes_before_relaxing": "O, HfO at 0.7 Å, HfO at 1.1 Å, O₂ at 1.9 Å (the cut goes through a plane of O₂, and leaves it partly filled, with O)", "on_the_relaxed_bare_face": "each element's outermost atom lies at a depth of 0.0 Å for O, 0.9 Å for Hf and 2.6 Å for Zr", "hse06_gap_eV": 5.37, "r2scan_rvv10_gap_without_spin_orbit_coupling_eV": 4.29, "spin_orbit_coupling_included": true, "bare_ionisation_energy_eV": 7.59, "bare_electron_affinity_eV": 2.23}, "film": {"formula": "Cu3Al", "space_group": "Pmmn", "lattice_lengths_A": [4.175, 5.096, 4.498], "face": "(100)", "cells_in_the_ending": 1, "outer_planes_before_relaxing": "Cu₃Al, Cu₃Al at 2.1 Å", "on_the_relaxed_bare_face": "each element's outermost atom lies at a depth of 0.0 Å for Al and 0.1 Å for Cu", "note": "The lattice lengths are the unstrained crystal's, and the bare levels the strained film's.", "bare_work_function_eV": 4.92}, "fit": "3 cells of Cu₃Al(100) on 2 of HfZrO₄(101), with [010] along [010], in 70.0 Å² and 192 atoms; the film is strained by +1.9% and −0.1% in the plane and −0.3% along its normal", "values": {"electron_barrier_eV": 1.51, "hole_barrier_eV": 3.86, "work_of_separation_J_per_m2": 1.31, "shortest_distance_across_A": 1.82, "interface_dipole_eV": 1.18}, "standard_errors": {"work_of_separation_J_per_m2": 0.04, "electron_barrier_eV": 0.02, "hole_barrier_eV": 0.02, "interface_dipole_eV": 0.05}, "definitions": {"electron_barrier_eV": "The substrate's conduction edge less the Fermi level.", "hole_barrier_eV": "The Fermi level less the substrate's valence edge.", "work_of_separation_J_per_m2": "The energy to part the interface into two relaxed slabs, with the film still strained.", "shortest_distance_across_A": "The shortest distance between an atom of the substrate and one of the film.", "interface_dipole_eV": "How far joining raises the film's levels against the substrate's, from where a common vacuum level puts them.", "standard_errors": "Rough allowances for tied endings, a field in a slab, charge in r²SCAN's bands or a semimetal's gap on the k-mesh. They aren't statistical, and leave out the method's own error."}, "search": ["the learned potential PET-MAD, with D3's dispersion, relaxed 64 placings of 2 pairs of endings, and has a work of separation of 1.57 J/m² for this one", "HfZrO₄ ends, before relaxing and in one cell of its face, in O, HfO at 0.7 Å, HfO at 1.1 Å, O₂ at 1.9 Å (the cut goes through a plane of O₂, and leaves it partly filled, with O)", "Cu₃Al ends, before relaxing and in one cell of its face, in Cu₃Al, Cu₃Al at 2.1 Å", "HfZrO₄'s indices are on its ordered cell's axes, and its (101) is the (-101) face of its parent baddeleyite"], "other_endings": ["in the same DFT with HfZrO₄ ending in O, ZrO at 0.7 Å, ZrO at 1.1 Å, O₂ at 1.9 Å (the cut goes through a plane of O₂, and leaves it partly filled, with O), which ranks 0.08 J/m² behind: electron barrier 1.55 eV, hole barrier 3.82 eV, dipole +1.27 eV and work of separation 1.23 J/m², with a bare ionisation energy of 7.46 eV for HfZrO₄ and Al–O nearest across (its joined cell's furthest atom, of Al, moved 0.50 Å)", "another pair of endings ties with the first, in this ranking or in the potential's alone, so its values could have come first"], "bonding": "shortest distance across 1.82 Å (Al–O, the film's atom first); contacts within 1.17 times their covalent radii and 0.7 Å of both atoms' shortest: Al–O 4.3 per nm² at 1.82–1.93 Å, Cu–O 2.9 per nm² at 2.11–2.29 Å, Cu–Hf 11.4 per nm² at 2.63–3.38 Å", "structure": {"cell_A": [[5.194, 0.0, 0.0], [0.002, 13.476, 0.0], [0.0, 0.0, 46.08]], "symbols": "O Zr O O Zr O O Hf O O Hf O O Zr O O Zr O O Hf O O Hf O O Zr O O Zr O O Hf O O Hf O O Zr O O Zr O O Hf O O Hf O O Zr O O Zr O O Hf O O Hf O O Zr O O Zr O O Hf O O Hf O O Zr O O Zr O O Hf O O Hf O O Zr O O Zr O O Hf O O Hf O O Zr O O Zr O O Hf O O Hf O O Zr O O Zr O O Hf O O Hf O Cu Cu Cu Al Cu Cu Cu Al Cu Cu Cu Al Cu Cu Cu Al Cu Cu Cu Al Cu Cu Cu Al Cu Cu Cu Al Cu Cu Cu Al Cu Cu Cu Al Cu Cu Cu Al Cu Cu Cu Al Cu Cu Cu Al Cu Cu Cu Al Cu Cu Cu Al Cu Cu Cu Al Cu Cu Cu Al Cu Cu Cu Al Cu Cu Cu Al", "substrate_atoms": 120, "positions_from_the_learned_potential_A": [[4.85, 0.86, 7.14], [5.08, 5.8, 8.08], [4.02, 3.84, 8.06], [1.3, 4.19, 8.28], [0.15, 2.32, 8.46], [1.01, 0.34, 9.13], [3.56, 6.02, 9.32], [2.81, 4.04, 9.76], [3.92, 2.04, 9.97], [1.41, 2.52, 10.3], [2.45, 0.57, 10.51], [1.79, 5.34, 11.04], [4.36, 4.21, 11.23], [5.02, 2.32, 11.9], [3.99, 0.32, 12.04], [1.32, 0.79, 12.29], [0.27, 5.52, 12.4], [0.92, 3.59, 13.07], [3.5, 2.49, 13.26], [2.85, 0.53, 13.87], [3.89, 5.29, 14.02], [1.4, 5.77, 14.28], [2.43, 3.79, 14.42], [1.78, 1.84, 15.04], [4.37, 0.73, 15.23], [5.01, 5.52, 15.87], [3.96, 3.54, 16.01], [1.31, 4.02, 16.25], [0.26, 2.03, 16.39], [0.9, 0.09, 17.04], [3.49, 5.72, 17.23], [2.84, 3.77, 17.84], [3.88, 1.78, 17.99], [1.38, 2.27, 18.24], [2.42, 0.28, 18.39], [1.77, 5.07, 19.0], [4.35, 3.96, 19.19], [5.0, 2.02, 19.84], [3.95, 0.03, 19.98], [1.3, 0.51, 20.22], [0.25, 5.27, 20.36], [0.89, 3.32, 21.01], [3.48, 2.21, 21.2], [2.82, 0.26, 21.79], [3.86, 5.04, 21.97], [1.35, 5.51, 22.23], [2.41, 3.51, 22.33], [1.72, 1.6, 22.92], [4.23, 0.42, 23.3], [5.02, 5.24, 23.78], [4.0, 3.31, 23.92], [1.37, 3.78, 24.24], [0.27, 1.76, 24.35], [0.94, 6.57, 24.95], [3.65, 5.36, 25.38], [2.86, 3.39, 25.74], [3.96, 1.6, 25.88], [1.46, 1.96, 26.07], [2.52, 0.13, 26.14], [1.78, 4.62, 27.07], [4.85, 7.59, 7.14], [5.08, 12.54, 8.08], [4.02, 10.57, 8.06], [1.3, 10.93, 8.28], [0.15, 9.06, 8.46], [1.02, 7.08, 9.13], [3.56, 12.76, 9.32], [2.81, 10.78, 9.76], [3.92, 8.78, 9.97], [1.41, 9.25, 10.3], [2.45, 7.31, 10.51], [1.79, 12.08, 11.04], [4.36, 10.95, 11.23], [5.03, 9.06, 11.9], [3.99, 7.06, 12.04], [1.32, 7.52, 12.29], [0.27, 12.26, 12.4], [0.92, 10.33, 13.07], [3.5, 9.22, 13.26], [2.85, 7.27, 13.87], [3.89, 12.03, 14.02], [1.4, 12.51, 14.28], [2.43, 10.53, 14.42], [1.78, 8.58, 15.04], [4.37, 7.47, 15.23], [5.01, 12.26, 15.87], [3.96, 10.28, 16.01], [1.31, 10.75, 16.25], [0.26, 8.77, 16.39], [0.9, 6.83, 17.04], [3.49, 12.46, 17.23], [2.84, 10.5, 17.84], [3.88, 8.52, 17.99], [1.38, 9.01, 18.24], [2.42, 7.02, 18.39], [1.77, 11.81, 19.0], [4.36, 10.7, 19.19], [5.0, 8.75, 19.84], [3.95, 6.77, 19.98], [1.3, 7.25, 20.22], [0.25, 12.01, 20.36], [0.89, 10.06, 21.01], [3.48, 8.95, 21.2], [2.81, 7.01, 21.8], [3.86, 11.76, 21.97], [1.36, 12.23, 22.24], [2.4, 10.24, 22.35], [1.69, 8.33, 22.97], [4.26, 7.16, 23.27], [4.99, 11.99, 23.8], [3.93, 10.06, 23.97], [1.32, 10.49, 24.28], [0.17, 8.52, 24.37], [1.03, 13.29, 24.83], [3.67, 12.06, 25.44], [2.71, 10.23, 25.83], [3.63, 8.35, 25.77], [1.14, 8.78, 26.27], [2.47, 6.77, 26.18], [1.58, 11.84, 27.01], [0.66, 5.46, 38.85], [4.55, 7.71, 38.85], [1.96, 7.7, 38.85], [3.25, 5.46, 38.94], [3.25, 8.45, 36.79], [4.54, 6.2, 36.79], [1.96, 6.2, 36.79], [0.65, 8.44, 36.8], [0.65, 5.45, 34.73], [4.55, 7.7, 34.73], [1.95, 7.7, 34.73], [3.25, 5.46, 34.73], [3.26, 8.44, 32.7], [4.55, 6.2, 32.67], [1.95, 6.19, 32.69], [0.66, 8.45, 32.69], [0.65, 5.43, 30.58], [4.6, 7.73, 30.62], [1.98, 7.74, 30.68], [3.24, 5.46, 30.64], [3.32, 8.48, 28.54], [4.52, 6.31, 28.59], [1.92, 6.39, 28.7], [0.69, 8.52, 28.08], [0.66, 0.97, 38.85], [4.55, 3.21, 38.85], [1.96, 3.21, 38.85], [3.25, 0.96, 38.94], [3.25, 3.96, 36.79], [4.54, 1.71, 36.79], [1.96, 1.7, 36.79], [0.65, 3.95, 36.8], [0.65, 0.96, 34.73], [4.55, 3.2, 34.73], [1.95, 3.21, 34.73], [3.25, 0.97, 34.73], [3.23, 3.93, 32.65], [4.54, 1.72, 32.66], [1.93, 1.72, 32.64], [0.64, 3.94, 32.64], [0.59, 0.95, 30.55], [4.53, 3.18, 30.52], [1.91, 3.22, 30.49], [3.21, 1.01, 30.62], [3.33, 4.01, 28.52], [4.47, 1.72, 28.31], [1.89, 1.59, 28.53], [0.61, 4.04, 28.35], [0.66, 9.95, 38.85], [4.55, 12.2, 38.85], [1.96, 12.2, 38.85], [3.25, 9.95, 38.94], [3.25, 12.94, 36.79], [4.54, 10.69, 36.79], [1.96, 10.69, 36.79], [0.65, 12.93, 36.8], [0.65, 9.95, 34.73], [4.55, 12.19, 34.73], [1.95, 12.19, 34.73], [3.25, 9.95, 34.73], [3.26, 12.94, 32.67], [4.56, 10.69, 32.68], [1.96, 10.7, 32.68], [0.66, 12.95, 32.67], [0.69, 9.93, 30.58], [4.6, 12.15, 30.64], [1.95, 12.21, 30.62], [3.26, 9.96, 30.67], [3.41, 12.96, 28.7], [4.53, 10.62, 28.62], [2.06, 10.63, 28.64], [0.69, 12.78, 28.4]], "relaxed_positions_A": [[4.85, 0.86, 7.14], [5.08, 5.8, 8.08], [4.02, 3.84, 8.06], [1.3, 4.19, 8.28], [0.15, 2.32, 8.46], [1.01, 0.34, 9.13], [3.56, 6.02, 9.32], [2.81, 4.04, 9.76], [3.92, 2.04, 9.97], [1.41, 2.52, 10.3], [2.45, 0.57, 10.51], [1.79, 5.34, 11.04], [4.36, 4.21, 11.23], [5.02, 2.32, 11.9], [3.99, 0.32, 12.04], [1.32, 0.79, 12.29], [0.27, 5.52, 12.4], [0.92, 3.59, 13.07], [3.5, 2.49, 13.26], [2.85, 0.53, 13.87], [3.89, 5.29, 14.02], [1.4, 5.77, 14.28], [2.43, 3.79, 14.42], [1.78, 1.84, 15.04], [4.37, 0.73, 15.23], [5.01, 5.52, 15.87], [3.96, 3.54, 16.01], [1.31, 4.02, 16.25], [0.26, 2.03, 16.39], [0.9, 0.09, 17.04], [3.49, 5.72, 17.23], [2.84, 3.77, 17.84], [3.88, 1.78, 17.99], [1.38, 2.27, 18.24], [2.42, 0.28, 18.39], [1.77, 5.07, 19.0], [4.35, 3.96, 19.19], [5.0, 2.02, 19.84], [3.95, 0.03, 19.98], [1.3, 0.51, 20.22], [0.25, 5.27, 20.36], [0.89, 3.32, 21.01], [3.48, 2.21, 21.2], [2.82, 0.26, 21.81], [3.87, 5.04, 21.96], [1.36, 5.51, 22.22], [2.41, 3.52, 22.34], [1.73, 1.59, 22.92], [4.26, 0.41, 23.25], [5.01, 5.25, 23.8], [3.99, 3.31, 23.9], [1.35, 3.78, 24.21], [0.26, 1.76, 24.35], [0.92, 6.57, 24.98], [3.61, 5.37, 25.34], [2.85, 3.38, 25.73], [3.94, 1.59, 25.83], [1.46, 1.96, 26.04], [2.51, 0.13, 26.17], [1.77, 4.6, 27.02], [4.85, 7.59, 7.14], [5.08, 12.54, 8.08], [4.02, 10.57, 8.06], [1.3, 10.93, 8.28], [0.15, 9.06, 8.46], [1.02, 7.08, 9.13], [3.56, 12.76, 9.32], [2.81, 10.78, 9.76], [3.92, 8.78, 9.97], [1.41, 9.25, 10.3], [2.45, 7.31, 10.51], [1.79, 12.08, 11.04], [4.36, 10.95, 11.23], [5.03, 9.06, 11.9], [3.99, 7.06, 12.04], [1.32, 7.52, 12.29], [0.27, 12.26, 12.4], [0.92, 10.33, 13.07], [3.5, 9.22, 13.26], [2.85, 7.27, 13.87], [3.89, 12.03, 14.02], [1.4, 12.51, 14.28], [2.43, 10.53, 14.42], [1.78, 8.58, 15.04], [4.37, 7.47, 15.23], [5.01, 12.26, 15.87], [3.96, 10.28, 16.01], [1.31, 10.75, 16.25], [0.26, 8.77, 16.39], [0.9, 6.83, 17.04], [3.49, 12.46, 17.23], [2.84, 10.5, 17.84], [3.88, 8.52, 17.99], [1.38, 9.01, 18.24], [2.42, 7.02, 18.39], [1.77, 11.81, 19.0], [4.36, 10.7, 19.19], [5.0, 8.75, 19.84], [3.95, 6.77, 19.98], [1.3, 7.25, 20.22], [0.25, 12.01, 20.36], [0.89, 10.06, 21.01], [3.48, 8.95, 21.2], [2.81, 7.02, 21.83], [3.87, 11.74, 21.96], [1.37, 12.22, 22.22], [2.4, 10.24, 22.38], [1.7, 8.32, 22.98], [4.29, 7.17, 23.23], [4.99, 11.98, 23.82], [3.93, 10.06, 23.96], [1.31, 10.47, 24.28], [0.16, 8.51, 24.42], [1.02, 13.28, 24.83], [3.65, 12.08, 25.4], [2.69, 10.24, 25.86], [3.61, 8.32, 25.75], [1.14, 8.8, 26.31], [2.44, 6.74, 26.24], [1.59, 11.79, 26.99], [0.68, 5.48, 38.92], [4.58, 7.72, 38.93], [1.99, 7.72, 38.93], [3.28, 5.47, 39.01], [3.27, 8.47, 36.86], [4.57, 6.22, 36.87], [1.99, 6.21, 36.86], [0.68, 8.46, 36.88], [0.68, 5.47, 34.81], [4.58, 7.71, 34.81], [1.98, 7.72, 34.8], [3.28, 5.48, 34.81], [3.3, 8.47, 32.79], [4.57, 6.22, 32.72], [1.98, 6.21, 32.75], [0.68, 8.48, 32.76], [0.68, 5.46, 30.65], [4.63, 7.74, 30.67], [2.02, 7.78, 30.79], [3.27, 5.47, 30.68], [3.34, 8.52, 28.62], [4.54, 6.32, 28.64], [1.92, 6.5, 28.8], [0.69, 8.56, 28.12], [0.68, 0.98, 38.92], [4.58, 3.23, 38.93], [1.99, 3.23, 38.93], [3.28, 0.98, 39.01], [3.27, 3.98, 36.86], [4.57, 1.73, 36.87], [1.99, 1.72, 36.86], [0.68, 3.96, 36.88], [0.68, 0.98, 34.81], [4.58, 3.22, 34.81], [1.98, 3.22, 34.8], [3.28, 0.99, 34.81], [3.26, 3.95, 32.7], [4.57, 1.74, 32.74], [1.96, 1.75, 32.71], [0.67, 3.97, 32.69], [0.62, 0.98, 30.63], [4.58, 3.21, 30.59], [1.94, 3.23, 30.5], [3.26, 1.01, 30.71], [3.38, 4.02, 28.53], [4.53, 1.76, 28.48], [1.94, 1.57, 28.62], [0.66, 4.11, 28.37], [0.68, 9.97, 38.92], [4.58, 12.21, 38.93], [1.99, 12.21, 38.93], [3.28, 9.96, 39.01], [3.28, 12.96, 36.86], [4.57, 10.71, 36.87], [1.99, 10.71, 36.86], [0.68, 12.95, 36.88], [0.68, 9.96, 34.81], [4.58, 12.2, 34.81], [1.98, 12.21, 34.8], [3.28, 9.97, 34.81], [3.29, 12.95, 32.74], [4.59, 10.73, 32.75], [1.98, 10.73, 32.74], [0.7, 12.98, 32.73], [0.71, 9.95, 30.63], [4.63, 12.18, 30.67], [1.99, 12.23, 30.65], [3.3, 9.97, 30.74], [3.44, 12.99, 28.74], [4.54, 10.65, 28.65], [2.1, 10.66, 28.7], [0.73, 12.76, 28.42]], "largest_force_eV_per_A": 0.024}, "notes_on_the_results": {"warnings": ["HfZrO₄'s bare levels, and so the dipole, are those of its partly filled plane, and may be far from a real surface's. So may the line-up, where the crystals hardly bond."]}, "run_times": ["structure search with the learned potential PET-MAD and D3 (192 atoms): 422 s on 16 vCPUs (Intel Xeon).", "r²SCAN+rVV10 potentials and edges of a bulk crystal in our DFT code (12 atoms): 6 s on 16 vCPUs (AMD EPYC).", "HSE06 band edges of a bulk crystal in our DFT code (12 atoms): 9 s on 16 vCPUs (AMD EPYC).", "r²SCAN+rVV10 relaxation of a slab in our DFT code, 5 runs (72 to 192 atoms): 140 to 2,505 s each on 16 vCPUs (Intel Xeon).", "r²SCAN+rVV10 single point of a slab in our DFT code, 2 runs (192 atoms): 503 to 732 s each on 60 vCPUs (AMD EPYC, Intel Xeon).", "r²SCAN+rVV10 single point of a slab in our DFT code, 3 runs (72 to 120 atoms): 122 to 239 s each on 16 vCPUs (Intel Xeon)."]}